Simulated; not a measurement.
{"series": "V in place of Mo at the dislocations of Mo", "what_changes": "the dislocation", "about": "These values are gathered from the members' own records, and the series may have further members that aren't given here. A pair of members is compared in the methods that have both. The methods disagree on it if two put it in opposite orders, each by more than any stated margin, and it's otherwise too close to tell if one is within that margin. Signs are counted likewise. A percentage is null where the mean size is within the margin. Agreement between methods doesn't show that they're right.", "quantities": [{"quantity": "the binding energy at the best place found, in eV (positive for attraction)", "methods_and_checks": ["Plane-wave PAW DFT, on periodic arrays of dislocations 1 to 4 nm apart. PBEsol relaxed the structures, or RPBE those of Fe, Co and Ni, and the other methods are single points. This kind of calculation narrowly missed its check against measurements. r²SCAN gave 9 of 13 bindings within a factor of 1.5 (median error 18%), while H in Al, N in Fe, O in Ta and Ag in Al were 36 to 70% too weak. Differences between like cases had 13 of 16 signs right, but a median error of 53%, where 50% was allowed. That covers only the hosts Al, Fe, Ni, Cu, Ag, Ta and W."], "members": [{"member": "1/2⟨111⟩ edge dislocation", "PBEsol": 0.29, "r²SCAN": 0.31, "RPBE": 0.25}, {"member": "1/2⟨111⟩ screw dislocation", "note": "Its record lists doubts.", "PBEsol": 0.02, "r²SCAN": 0.04, "RPBE": 0.03}, {"member": "1/2⟨111⟩ 71° mixed dislocation", "PBEsol": 0.31, "r²SCAN": 0.33, "RPBE": 0.27}, {"member": "⟨100⟩ edge dislocation", "PBEsol": 0.46, "r²SCAN": 0.45, "RPBE": 0.39}], "agreement": {"margin": 0.03, "all methods": {"on_each_member's_sign": {"agree": 3, "disagree": 0, "too_close_to_tell": 1}, "on_each_pair's_order": {"agree": 5, "disagree": 0, "too_close_to_tell": 1}}, "r²SCAN against PBEsol": {"on_each_member's_sign": {"agree": 3, "disagree": 0, "too_close_to_tell": 1}, "on_each_pair's_order": {"agree": 5, "disagree": 0, "too_close_to_tell": 1}, "mean_difference": 0.0125, "mean_absolute_difference_as_percent_of_the_mean_size": 6.5, "mean_absolute_difference_in_changes_between_members_as_percent_of_their_mean_size": 6.7}, "RPBE against PBEsol": {"on_each_member's_sign": {"agree": 3, "disagree": 0, "too_close_to_tell": 1}, "on_each_pair's_order": {"agree": 5, "disagree": 0, "too_close_to_tell": 1}, "mean_difference": -0.035, "mean_absolute_difference_as_percent_of_the_mean_size": 14.8, "mean_absolute_difference_in_changes_between_members_as_percent_of_their_mean_size": 17.9}}}]}